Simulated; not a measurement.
{"series": "Thermal ALD from TiCpCl3 and Al(N(CH3)2)3 and then H2", "what_changes": "the film or its face", "about": "These values are gathered from the members' own records, and the series may have further members that aren't given here. A pair of members is compared in the methods that have both. The methods disagree on it if two put it in opposite orders, each by more than any stated margin, and it's otherwise too close to tell if one is within that margin. Signs are counted likewise. A percentage is null where the mean size is within the margin. Agreement between methods doesn't show that they're right.", "quantities": [{"quantity": "the lowest temperature at which one dose of the precursor by itself leaves a C atom a nm² in broken ligands, in K", "methods_and_checks": ["Our own mean-field simulations of thermal ALD on one face of the film, every 25 °C from 50 to 650 °C, with rate constants from plane-wave DFT: rev-vdW-DF2's structures and vibrations, and each functional's single points. Doses are 10 Pa of the precursor for 2 s and 100 Pa of each co-reactant for 10 s. optB88-vdW is close kin to rev-vdW-DF2, and RPBE has no dispersion, which can give a molecule a false barrier to landing. The model has only the film's own surface and buries free carbon only where a quantity says so, so it can miss the decomposition that ends a real window. It assumes that by-products never return, so that an uphill cycle can run, that a dose of Si or B limits itself, and that just one layer of a compound film can react in a cycle, and mixes freely. It also assumes that H and a co-reactant's own species don't crowd the precursor's, though in DFT's layers they do. Many windows rest on that, so a note gives rev-vdW-DF2's value with shared crowding where it differs. Each cycle has its own list of steps, whose choice can change a carbon-bearing precursor's growth hundreds of times, and decide whether there is any. A full layer can jam, since a step's products need their whole size in it, which can give a false lack of growth. Growth can be very sensitive to those sizes: making one residue 7% smaller cut one cycle's a hundredfold, and giving fragments that differ only in H their own sizes, in place of one, moved some onsets by over 200 K, in several functionals alike. Growth counts as the film's where it's near its composition, the precursor doesn't go on depositing with its residues, and no one foreign solid stays favoured, with over one atom a nm² of its foreign elements on the face, through all the doses (in unlimited growth, the precursor's) of the last cycle, or of most of the last ones where they swing. One usually is after some dose, so a real film may be impure. Growth doesn't count as self-limited where a longer dose of the precursor, or of a co-reactant with Al or Zn, was found to raise the deposit steeply, to several layers. All four functionals put every checked deposition from a halide, a carbonyl or RuO4 too far uphill, by about half of its enthalpy's mean size, so a lack of growth, or etching, may be false even where they agree. This model missed our pass mark against published processes (70% of each outcome right, and temperatures within 50 K, better than guessing their median and 75% in order). So did an earlier version, whose cases guided its changes. It ran at its own doses, on flat faces, and is fitted to no case, but wasn't built blind to any. Growth counted, self-limited or not, at any temperature that the paper tried, unless one foreign solid stayed favoured. The figures are rev-vdW-DF2's. Its new cases are too few for a pass. Of 6 processes that grew the metal, it grew it in 3, but all of those are just old cases with one more dose. In 6 that grew an oxide or a nitride, it grew no metal, but nothing else either. For 7 precursors, its temperatures of decomposition were a mean 219 K from the published ones (42% of the absolute temperature; +162 K with its sign), or 120 K (23%; +40 K) if their carbon can become graphite, against 85 K for guessing their median. Many of the published ones are only upper bounds, and one is disputed. On the old cases, which are no test of the changes, it grew the metal in 19 of the 24 that did (RPBE in 4, and rev-vdW-DF2 in 2 if every adsorbate crowds every other), and wrongly in 3 of the 11 that didn't. It was off by 78 K (16%; +58 K) in 18 lowest reported temperatures of growth, against 47 K for guessing, and by 267 K (50%; +255 K) in 8 of decomposition, or 126 K (24%; +37 K) with graphite, against 86 K. Temperatures outside 50 to 650 °C count as those ends, and without graphite 9 of the 15 precursors didn't decompose below 650 °C. Most of the processes that grew the metal burn the ligands of Ru, Rh or Ir, and none confirms the model's growth from a chloride, or of a silicide or an aluminide. The model also missed our pass mark on published processes for Co, Cu, Ni, Pt, W and four nitrides, with no silicide or aluminide among them. They were listed beforehand, but the model was then changed after runs on closely related cycles, and a few weren't calculated. In rev-vdW-DF2 it grew the metal in 13 of 15 that did (7 if every adsorbate crowds every other, and 4 in RPBE), though two of those were only a Cu precursor's own decomposition. The count stayed at 13 until more of nitrogen's steps were added, which made it 14, but that came after these results had been seen, so the gain is no test. It grew the metal in just 2 of 12 more that had been set aside as poorer tests. It grew a conducting nitride in 2 of 10 that did, and only from 450 °C. Of 28 that gave an oxide, another nitride or nothing, it wrongly grew the conductor in 11 (4 with that crowding), and nothing in 14. With O₂ or O₃ as the only co-reactant, all 12 processes of Co, Cu, Ni and W really gave oxides, but it gave the metal in 7. It was off by a mean 122 K (23% of the absolute temperature; +89 K with its sign) in 11 lowest reported temperatures of growth, most of all on the nitrides, against 79 K for guessing their median. In 11 temperatures of decomposition, many only bounds and none on Cu or Ni, it was off by 264 K (51%; +264 K), or 135 K (26%; +84 K) with graphite, against 66 K. Those figures count as 650 °C the 2 that didn't grow below that, and the 7 that didn't decompose (1 with graphite)."], "members": [{"member": "Al₃Ti(110)", "note": "None up to 923 K in RPBE. With shared crowding, 548 K. The precursor's carbon has no sink in the model's main runs, so any that stays shuts the face, and limits the growth by assumption. A lack of deposition by the precursor alone, or a window's upper end, is therefore no sign that it's stable. In the other limit, if its carbon can also become graphite with no barrier, which may be too easy, the precursor alone first goes on depositing at 350 °C in rev-vdW-DF2. Only bare C atoms and chains become graphite, so any other fragments can jam the face, and delay that by over 100 K.", "rev-vdW-DF2": 498.0, "r²SCAN+rVV10": 573.0, "optB88-vdW": 548.0}, {"member": "γ-TiAl(110)", "note": "None up to 923 K in RPBE. With shared crowding, 698 K. The precursor's carbon has no sink in the model's main runs, so any that stays shuts the face, and limits the growth by assumption. A lack of deposition by the precursor alone, or a window's upper end, is therefore no sign that it's stable. In the other limit, if its carbon can also become graphite with no barrier, which may be too easy, the precursor alone first goes on depositing at 425 °C in rev-vdW-DF2. Only bare C atoms and chains become graphite, so any other fragments can jam the face, and delay that by over 100 K. Near or below the simulated amounts of C*, DFT's layers rebuild the face or react, so their saturation is unsure, and a real face may go on reacting.", "rev-vdW-DF2": 548.0, "r²SCAN+rVV10": 573.0, "optB88-vdW": 573.0}], "agreement": {"margin": 25.0, "all methods": {"on_each_member's_sign": {"agree": 2, "disagree": 0}, "on_each_pair's_order": {"agree": 0, "disagree": 0, "too_close_to_tell": 1}}, "r²SCAN+rVV10 against rev-vdW-DF2": {"on_each_member's_sign": {"agree": 2, "disagree": 0}, "on_each_pair's_order": {"agree": 0, "disagree": 0, "too_close_to_tell": 1}, "mean_difference": 50.0, "mean_absolute_difference_as_percent_of_the_mean_size": 9.6, "mean_absolute_difference_in_changes_between_members_as_percent_of_their_mean_size": 100.0}, "optB88-vdW against rev-vdW-DF2": {"on_each_member's_sign": {"agree": 2, "disagree": 0}, "on_each_pair's_order": {"agree": 0, "disagree": 0, "too_close_to_tell": 1}, "mean_difference": 37.5, "mean_absolute_difference_as_percent_of_the_mean_size": 7.2, "mean_absolute_difference_in_changes_between_members_as_percent_of_their_mean_size": 50.0}}}, {"quantity": "the lowest temperature at which the precursor by itself goes on depositing if its carbon can also become graphite with no barrier, in K", "methods_and_checks": ["Our own mean-field simulations of thermal ALD on one face of the film, every 25 °C from 50 to 650 °C, with rate constants from plane-wave DFT: rev-vdW-DF2's structures and vibrations, and each functional's single points. Doses are 10 Pa of the precursor for 2 s and 100 Pa of each co-reactant for 10 s. optB88-vdW is close kin to rev-vdW-DF2, and RPBE has no dispersion, which can give a molecule a false barrier to landing. The model has only the film's own surface and buries free carbon only where a quantity says so, so it can miss the decomposition that ends a real window. It assumes that by-products never return, so that an uphill cycle can run, that a dose of Si or B limits itself, and that just one layer of a compound film can react in a cycle, and mixes freely. It also assumes that H and a co-reactant's own species don't crowd the precursor's, though in DFT's layers they do. Many windows rest on that, so a note gives rev-vdW-DF2's value with shared crowding where it differs. Each cycle has its own list of steps, whose choice can change a carbon-bearing precursor's growth hundreds of times, and decide whether there is any. A full layer can jam, since a step's products need their whole size in it, which can give a false lack of growth. Growth can be very sensitive to those sizes: making one residue 7% smaller cut one cycle's a hundredfold, and giving fragments that differ only in H their own sizes, in place of one, moved some onsets by over 200 K, in several functionals alike. Growth counts as the film's where it's near its composition, the precursor doesn't go on depositing with its residues, and no one foreign solid stays favoured, with over one atom a nm² of its foreign elements on the face, through all the doses (in unlimited growth, the precursor's) of the last cycle, or of most of the last ones where they swing. One usually is after some dose, so a real film may be impure. Growth doesn't count as self-limited where a longer dose of the precursor, or of a co-reactant with Al or Zn, was found to raise the deposit steeply, to several layers. All four functionals put every checked deposition from a halide, a carbonyl or RuO4 too far uphill, by about half of its enthalpy's mean size, so a lack of growth, or etching, may be false even where they agree. This model missed our pass mark against published processes (70% of each outcome right, and temperatures within 50 K, better than guessing their median and 75% in order). So did an earlier version, whose cases guided its changes. It ran at its own doses, on flat faces, and is fitted to no case, but wasn't built blind to any. Growth counted, self-limited or not, at any temperature that the paper tried, unless one foreign solid stayed favoured. The figures are rev-vdW-DF2's. Its new cases are too few for a pass. Of 6 processes that grew the metal, it grew it in 3, but all of those are just old cases with one more dose. In 6 that grew an oxide or a nitride, it grew no metal, but nothing else either. For 7 precursors, its temperatures of decomposition were a mean 219 K from the published ones (42% of the absolute temperature; +162 K with its sign), or 120 K (23%; +40 K) if their carbon can become graphite, against 85 K for guessing their median. Many of the published ones are only upper bounds, and one is disputed. On the old cases, which are no test of the changes, it grew the metal in 19 of the 24 that did (RPBE in 4, and rev-vdW-DF2 in 2 if every adsorbate crowds every other), and wrongly in 3 of the 11 that didn't. It was off by 78 K (16%; +58 K) in 18 lowest reported temperatures of growth, against 47 K for guessing, and by 267 K (50%; +255 K) in 8 of decomposition, or 126 K (24%; +37 K) with graphite, against 86 K. Temperatures outside 50 to 650 °C count as those ends, and without graphite 9 of the 15 precursors didn't decompose below 650 °C. Most of the processes that grew the metal burn the ligands of Ru, Rh or Ir, and none confirms the model's growth from a chloride, or of a silicide or an aluminide. The model also missed our pass mark on published processes for Co, Cu, Ni, Pt, W and four nitrides, with no silicide or aluminide among them. They were listed beforehand, but the model was then changed after runs on closely related cycles, and a few weren't calculated. In rev-vdW-DF2 it grew the metal in 13 of 15 that did (7 if every adsorbate crowds every other, and 4 in RPBE), though two of those were only a Cu precursor's own decomposition. The count stayed at 13 until more of nitrogen's steps were added, which made it 14, but that came after these results had been seen, so the gain is no test. It grew the metal in just 2 of 12 more that had been set aside as poorer tests. It grew a conducting nitride in 2 of 10 that did, and only from 450 °C. Of 28 that gave an oxide, another nitride or nothing, it wrongly grew the conductor in 11 (4 with that crowding), and nothing in 14. With O₂ or O₃ as the only co-reactant, all 12 processes of Co, Cu, Ni and W really gave oxides, but it gave the metal in 7. It was off by a mean 122 K (23% of the absolute temperature; +89 K with its sign) in 11 lowest reported temperatures of growth, most of all on the nitrides, against 79 K for guessing their median. In 11 temperatures of decomposition, many only bounds and none on Cu or Ni, it was off by 264 K (51%; +264 K), or 135 K (26%; +84 K) with graphite, against 66 K. Those figures count as 650 °C the 2 that didn't grow below that, and the 7 that didn't decompose (1 with graphite)."], "members": [{"member": "Al₃Ti(110)", "note": "No temperature can be given in RPBE. The precursor's carbon has no sink in the model's main runs, so any that stays shuts the face, and limits the growth by assumption. A lack of deposition by the precursor alone, or a window's upper end, is therefore no sign that it's stable. In the other limit, if its carbon can also become graphite with no barrier, which may be too easy, the precursor alone first goes on depositing at 350 °C in rev-vdW-DF2. Only bare C atoms and chains become graphite, so any other fragments can jam the face, and delay that by over 100 K.", "rev-vdW-DF2": 623.0, "r²SCAN+rVV10": 648.0, "optB88-vdW": 623.0}, {"member": "γ-TiAl(110)", "note": "No temperature can be given in RPBE. With shared crowding, 723 K. The precursor's carbon has no sink in the model's main runs, so any that stays shuts the face, and limits the growth by assumption. A lack of deposition by the precursor alone, or a window's upper end, is therefore no sign that it's stable. In the other limit, if its carbon can also become graphite with no barrier, which may be too easy, the precursor alone first goes on depositing at 425 °C in rev-vdW-DF2. Only bare C atoms and chains become graphite, so any other fragments can jam the face, and delay that by over 100 K. Near or below the simulated amounts of C*, DFT's layers rebuild the face or react, so their saturation is unsure, and a real face may go on reacting.", "rev-vdW-DF2": 698.0, "r²SCAN+rVV10": 773.0, "optB88-vdW": 698.0}], "agreement": {"margin": 25.0, "all methods": {"on_each_member's_sign": {"agree": 2, "disagree": 0}, "on_each_pair's_order": {"agree": 1, "disagree": 0}}, "r²SCAN+rVV10 against rev-vdW-DF2": {"on_each_member's_sign": {"agree": 2, "disagree": 0}, "on_each_pair's_order": {"agree": 1, "disagree": 0}, "mean_difference": 50.0, "mean_absolute_difference_as_percent_of_the_mean_size": 7.6, "mean_absolute_difference_in_changes_between_members_as_percent_of_their_mean_size": 66.7}, "optB88-vdW against rev-vdW-DF2": {"on_each_member's_sign": {"agree": 2, "disagree": 0}, "on_each_pair's_order": {"agree": 1, "disagree": 0}, "mean_difference": 0.0, "mean_absolute_difference_as_percent_of_the_mean_size": 0.0, "mean_absolute_difference_in_changes_between_members_as_percent_of_their_mean_size": 0.0}}}, {"quantity": "the width of the film's window of self-limited growth up to 400 °C, in K (25 for each temperature in it)", "methods_and_checks": ["Our own mean-field simulations of thermal ALD on one face of the film, every 25 °C from 50 to 650 °C, with rate constants from plane-wave DFT: rev-vdW-DF2's structures and vibrations, and each functional's single points. Doses are 10 Pa of the precursor for 2 s and 100 Pa of each co-reactant for 10 s. optB88-vdW is close kin to rev-vdW-DF2, and RPBE has no dispersion, which can give a molecule a false barrier to landing. The model has only the film's own surface and buries free carbon only where a quantity says so, so it can miss the decomposition that ends a real window. It assumes that by-products never return, so that an uphill cycle can run, that a dose of Si or B limits itself, and that just one layer of a compound film can react in a cycle, and mixes freely. It also assumes that H and a co-reactant's own species don't crowd the precursor's, though in DFT's layers they do. Many windows rest on that, so a note gives rev-vdW-DF2's value with shared crowding where it differs. Each cycle has its own list of steps, whose choice can change a carbon-bearing precursor's growth hundreds of times, and decide whether there is any. A full layer can jam, since a step's products need their whole size in it, which can give a false lack of growth. Growth can be very sensitive to those sizes: making one residue 7% smaller cut one cycle's a hundredfold, and giving fragments that differ only in H their own sizes, in place of one, moved some onsets by over 200 K, in several functionals alike. Growth counts as the film's where it's near its composition, the precursor doesn't go on depositing with its residues, and no one foreign solid stays favoured, with over one atom a nm² of its foreign elements on the face, through all the doses (in unlimited growth, the precursor's) of the last cycle, or of most of the last ones where they swing. One usually is after some dose, so a real film may be impure. Growth doesn't count as self-limited where a longer dose of the precursor, or of a co-reactant with Al or Zn, was found to raise the deposit steeply, to several layers. All four functionals put every checked deposition from a halide, a carbonyl or RuO4 too far uphill, by about half of its enthalpy's mean size, so a lack of growth, or etching, may be false even where they agree. This model missed our pass mark against published processes (70% of each outcome right, and temperatures within 50 K, better than guessing their median and 75% in order). So did an earlier version, whose cases guided its changes. It ran at its own doses, on flat faces, and is fitted to no case, but wasn't built blind to any. Growth counted, self-limited or not, at any temperature that the paper tried, unless one foreign solid stayed favoured. The figures are rev-vdW-DF2's. Its new cases are too few for a pass. Of 6 processes that grew the metal, it grew it in 3, but all of those are just old cases with one more dose. In 6 that grew an oxide or a nitride, it grew no metal, but nothing else either. For 7 precursors, its temperatures of decomposition were a mean 219 K from the published ones (42% of the absolute temperature; +162 K with its sign), or 120 K (23%; +40 K) if their carbon can become graphite, against 85 K for guessing their median. Many of the published ones are only upper bounds, and one is disputed. On the old cases, which are no test of the changes, it grew the metal in 19 of the 24 that did (RPBE in 4, and rev-vdW-DF2 in 2 if every adsorbate crowds every other), and wrongly in 3 of the 11 that didn't. It was off by 78 K (16%; +58 K) in 18 lowest reported temperatures of growth, against 47 K for guessing, and by 267 K (50%; +255 K) in 8 of decomposition, or 126 K (24%; +37 K) with graphite, against 86 K. Temperatures outside 50 to 650 °C count as those ends, and without graphite 9 of the 15 precursors didn't decompose below 650 °C. Most of the processes that grew the metal burn the ligands of Ru, Rh or Ir, and none confirms the model's growth from a chloride, or of a silicide or an aluminide. The model also missed our pass mark on published processes for Co, Cu, Ni, Pt, W and four nitrides, with no silicide or aluminide among them. They were listed beforehand, but the model was then changed after runs on closely related cycles, and a few weren't calculated. In rev-vdW-DF2 it grew the metal in 13 of 15 that did (7 if every adsorbate crowds every other, and 4 in RPBE), though two of those were only a Cu precursor's own decomposition. The count stayed at 13 until more of nitrogen's steps were added, which made it 14, but that came after these results had been seen, so the gain is no test. It grew the metal in just 2 of 12 more that had been set aside as poorer tests. It grew a conducting nitride in 2 of 10 that did, and only from 450 °C. Of 28 that gave an oxide, another nitride or nothing, it wrongly grew the conductor in 11 (4 with that crowding), and nothing in 14. With O₂ or O₃ as the only co-reactant, all 12 processes of Co, Cu, Ni and W really gave oxides, but it gave the metal in 7. It was off by a mean 122 K (23% of the absolute temperature; +89 K with its sign) in 11 lowest reported temperatures of growth, most of all on the nitrides, against 79 K for guessing their median. In 11 temperatures of decomposition, many only bounds and none on Cu or Ni, it was off by 264 K (51%; +264 K), or 135 K (26%; +84 K) with graphite, against 66 K. Those figures count as 650 °C the 2 that didn't grow below that, and the 7 that didn't decompose (1 with graphite)."], "members": [{"member": "Al₃Ti(110)", "note": "The precursor's carbon has no sink in the model's main runs, so any that stays shuts the face, and limits the growth by assumption. A lack of deposition by the precursor alone, or a window's upper end, is therefore no sign that it's stable. In the other limit, if its carbon can also become graphite with no barrier, which may be too easy, the precursor alone first goes on depositing at 350 °C in rev-vdW-DF2. Only bare C atoms and chains become graphite, so any other fragments can jam the face, and delay that by over 100 K.", "rev-vdW-DF2": 0.0, "r²SCAN+rVV10": 0.0, "optB88-vdW": 0.0, "RPBE": 0.0}, {"member": "γ-TiAl(110)", "note": "The precursor's carbon has no sink in the model's main runs, so any that stays shuts the face, and limits the growth by assumption. A lack of deposition by the precursor alone, or a window's upper end, is therefore no sign that it's stable. In the other limit, if its carbon can also become graphite with no barrier, which may be too easy, the precursor alone first goes on depositing at 425 °C in rev-vdW-DF2. Only bare C atoms and chains become graphite, so any other fragments can jam the face, and delay that by over 100 K. Near or below the simulated amounts of C* and N*, DFT's layers rebuild the face or react, so their saturation is unsure, and a real face may go on reacting.", "rev-vdW-DF2": 0.0, "r²SCAN+rVV10": 0.0, "optB88-vdW": 0.0, "RPBE": 0.0}], "agreement": {"margin": 25.0, "all methods but RPBE": {"on_each_member's_sign": {"agree": 0, "disagree": 0, "too_close_to_tell": 2}, "on_each_pair's_order": {"agree": 0, "disagree": 0, "too_close_to_tell": 1}}, "all methods": {"on_each_member's_sign": {"agree": 0, "disagree": 0, "too_close_to_tell": 2}, "on_each_pair's_order": {"agree": 0, "disagree": 0, "too_close_to_tell": 1}}, "r²SCAN+rVV10 against rev-vdW-DF2": {"on_each_member's_sign": {"agree": 0, "disagree": 0, "too_close_to_tell": 2}, "on_each_pair's_order": {"agree": 0, "disagree": 0, "too_close_to_tell": 1}, "mean_difference": 0.0, "mean_absolute_difference_as_percent_of_the_mean_size": null, "mean_absolute_difference_in_changes_between_members_as_percent_of_their_mean_size": null}, "optB88-vdW against rev-vdW-DF2": {"on_each_member's_sign": {"agree": 0, "disagree": 0, "too_close_to_tell": 2}, "on_each_pair's_order": {"agree": 0, "disagree": 0, "too_close_to_tell": 1}, "mean_difference": 0.0, "mean_absolute_difference_as_percent_of_the_mean_size": null, "mean_absolute_difference_in_changes_between_members_as_percent_of_their_mean_size": null}, "RPBE against rev-vdW-DF2": {"on_each_member's_sign": {"agree": 0, "disagree": 0, "too_close_to_tell": 2}, "on_each_pair's_order": {"agree": 0, "disagree": 0, "too_close_to_tell": 1}, "mean_difference": 0.0, "mean_absolute_difference_as_percent_of_the_mean_size": null, "mean_absolute_difference_in_changes_between_members_as_percent_of_their_mean_size": null}}}]}